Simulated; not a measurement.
{"property": "how strain changes a point defect's energies", "host": "crystalline InGaZnO4 with Ga and Zn ordered", "formula": "InGaZnO4", "defect": "N on a site of O paired with Sn on a site of Ga", "symbol": "N_O–Sn_Ga", "method": "Plane-wave PAW DFT, in a supercell of 168 sites with one k-point away from Γ, Gaussian smearing of 0.01 eV and no symmetry, at 0 K and without vibrations, dispersion or spin–orbit coupling. Each charge starts from its own lowest site, structure and spin, which a search of many sites, rebonded shapes and random moves had found in r²SCAN and HSE06, without strain and with an older build. HSE06 relaxed the atoms to 0.005 eV/Å without strain, and to 0.01 at each strain of the series. DD-r²SCAN and r²SCAN each moved the atoms again, without strain. Each method has its own lattice and elastic constants, and its cutoff's middle is 510 eV in HSE06, 570 eV in DD-r²SCAN and 570 eV in r²SCAN. DD-r²SCAN is a dielectric-dependent global hybrid on r²SCAN, whose 24.7% of exact exchange is the inverse of r²SCAN's optical permittivity. Each relaxed cell was searched for lower electronic states, with an open shell's net spin held. A strained one starts from the unstrained structure and magnetic order, so another form may come lower under strain. Dipoles come from the stress less the perfect supercell's, averaged over the defect's own symmetry. Charged formation energies have Kumagai and Oba's correction, with r²SCAN's static permittivity and its slope in the strain. Their dipoles take the band edge's own slope, in place of the program's estimated offset.", "known_error": "Against measurements, and as a share of their mean size, HSE06 missed the volumes of 12 dopants in Si, Ge, GaAs and diamond by 20% on average, the pressure shifts of 16 levels in Si, Ge, GaAs and InP by 19%, and the traceless dipoles of 6 defects in Si and diamond by 26%, with every clear sign right. Most of those levels' shifts are largely the band's own. No other host was checked, and so no oxide or nitride.", "definitions": "Strain and stress are positive in tension. The conventional cell's a lies along x and its b in the plane of x and y, and tensors are listed as xx, yy, zz, yz, xz and xy. The elastic dipole is minus the formation energy's slope in the strain, with the atoms' chemical potentials fixed. The relaxation volume is that energy's slope in the pressure, where 1 Å³ is 6.24 meV/GPa. It's the crystal's change of volume at a fixed number of sites. An atom's listed neighbours are only its nearest, and may leave out bonds that are over about a tenth longer. A charged defect's values depend on where its electrons go, and have the Fermi level tied to the valence band's top unless they name the conduction band. Where a strain splits either edge, dipoles and slopes take its mean, while the series takes the highest valence state and the lowest conduction one. Under biaxial strain the crystal is a film on the named plane with a free face, and under uniaxial stress a bar along the named direction with free sides, both by linear elasticity. The values hold only for the printed form and its copies under the host's symmetry. Any form on an unlike site or along an unlike bond wasn't strained, though it can lie close in energy and have slopes of the other sign.", "notes": ["By the search it can also take the charge +3, at which it wasn't strained.", "All the methods share a supercell and k-point that needn't have the host's symmetry. Where an unpaired electron has nearly equal orbitals to choose from, that can pick one or turn the dipole."], "host_crystal": {"space_group": "P2/m", "a_b_c_Å": {"HSE06": [5.751, 3.292, 8.862], "DD-r²SCAN": [5.718, 3.272, 8.774], "r²SCAN": [5.758, 3.296, 8.828]}, "β_in_HSE06_degrees": 103.1, "volume_per_atom_Å3": {"HSE06": 11.67, "DD-r²SCAN": 11.42, "r²SCAN": 11.65}, "bulk_modulus_GPa": {"HSE06": 171, "DD-r²SCAN": 189, "r²SCAN": 176}, "elastic_constants_in_HSE06_GPa": {"C11": 278, "C12": 146, "C13": 133, "C15": 8, "C22": 283, "C23": 132, "C25": -10, "C33": 206, "C35": 2, "C44": 73, "C46": -11, "C55": 71, "C66": 66}, "band_gap_eV": {"HSE06": 3.03, "DD-r²SCAN": 4.2, "r²SCAN": 1.79}, "gap_under_pressure_meV_per_GPa": {"HSE06": 23.1, "DD-r²SCAN": 23.0, "r²SCAN": 19.7}, "dipole_to_add_per_unit_charge_for_the_conduction_band_in_HSE06_eV": [6.1, 8.3, 1.0, 0.0, 0.0, 0.0]}, "states": [{"charge": 1, "net_spin_μB": 1, "structure_in_HSE06": {"point_group_within_0.04_Å": "1", "in_words": "One Sn has 4 O at 1.96 to 2.15 Å and 1 N at 2.03 Å, and lies on a site of Ga, which in the perfect crystal has 5 neighbours at a mean 1.95 Å. One N has 1 Ga at 1.92 Å, 1 Zn at 1.98 Å and 1 Sn at 2.03 Å, and lies 0.16 Å from a site of O, which in the perfect crystal has 4 neighbours at a mean 2.04 Å. The largest moments, in μB, are 0.74 on N.", "nearest_atoms_Å": ["Sn -0.50 -0.88 0.06", "N 0.50 0.88 -0.06", "Ga -0.52 2.50 0.12", "O -2.44 -0.89 -0.22", "Zn 2.46 0.79 0.18", "O 0.46 -2.60 -0.13", "O -0.49 -0.88 2.08", "O -0.51 -0.86 -2.08"]}, "Bader_charges_and_volumes_in_HSE06": "Sn +2.44 e and 11.5 Å³; N -1.18 e and 13.9 Å³; the perfect host's Ga +1.99 e and 8.0 Å³; the perfect host's In +1.98 e and 11.6 Å³; the perfect host's O -1.33 e and 13.1 Å³; the perfect host's Zn +1.35 e and 9.8 Å³", "elastic_dipole_eV": {"HSE06": [9.8, 8.8, 15.8, 0.2, -0.2, -0.2], "DD-r²SCAN": [10.6, 9.7, 17.2, 0.2, -0.3, -0.2], "r²SCAN": [10.1, 9.2, 15.5, 0.1, -0.5, -0.1]}, "relaxation_volume_Å3": {"HSE06": 11.9, "DD-r²SCAN": 11.6, "r²SCAN": 11.3}, "relaxation_volume_with_the_Fermi_level_at_the_conduction_band_Å3": {"HSE06": 15.6, "DD-r²SCAN": 15.2, "r²SCAN": 14.5}, "slopes_of_the_formation_energy": {"meV_per_%_of_biaxial_strain": {"(0 0 1)": {"HSE06": 17, "DD-r²SCAN": 8, "r²SCAN": 0}}, "meV_per_%_of_strain_under_uniaxial_stress": {"[1 0 0]": {"HSE06": -1, "DD-r²SCAN": -3, "r²SCAN": -6}}}}, {"charge": 0, "net_spin_μB": 0, "structure_in_HSE06": {"point_group_within_0.1_Å": "m", "in_words": "One Sn has 4 O at 1.97 to 2.05 Å and 1 N at 2.05 Å, and lies on a site of Ga, which in the perfect crystal has 5 neighbours at a mean 1.95 Å. One N has 1 Ga at 1.88 Å, 2 Zn at 1.96 Å and 1 Sn at 2.05 Å, and lies on a site of O, which in the perfect crystal has 4 neighbours at a mean 2.00 Å.", "nearest_atoms_Å": ["Sn 0.00 0.00 1.02", "N 0.00 0.00 -1.03", "Ga -1.82 0.00 -1.52", "Zn 0.99 -1.61 -1.53", "Zn 0.99 1.61 -1.53", "O -1.97 0.00 1.01", "O 0.98 1.76 1.03", "O 0.98 -1.76 1.02", "O 0.04 0.00 3.07"]}, "Bader_charges_and_volumes_in_HSE06": "Sn +2.45 e and 11.4 Å³; N -1.61 e and 13.9 Å³", "elastic_dipole_eV": {"HSE06": [8.3, 9.4, 11.2, 0.0, -0.2, 0.0], "DD-r²SCAN": [9.0, 10.1, 12.2, 0.0, -0.2, 0.0], "r²SCAN": [8.3, 9.5, 11.6, 0.0, -0.2, 0.0]}, "relaxation_volume_Å3": {"HSE06": 9.5, "DD-r²SCAN": 9.2, "r²SCAN": 9.3}, "slopes_of_the_formation_energy": {"meV_per_%_of_biaxial_strain": {"(0 0 1)": {"HSE06": -32, "DD-r²SCAN": -41, "r²SCAN": -35}}, "meV_per_%_of_strain_under_uniaxial_stress": {"[1 0 0]": {"HSE06": -4, "DD-r²SCAN": -5, "r²SCAN": -3}}}}], "levels": [{"transition": "(+1/0)", "notes": ["These charges' lowest forms are different centres, on unlike sites, along unlike axes or with their parts exchanged. So this level and its shifts hold only if the defect can move from one to the other."], "above_the_valence_band_eV": {"HSE06": 1.34, "DD-r²SCAN": 1.99, "r²SCAN": 0.52}, "growth_of_its_distance_from_the_valence_band_meV_per_GPa": {"HSE06": -15, "DD-r²SCAN": -15, "r²SCAN": -13}, "growth_of_its_distance_from_the_conduction_band_meV_per_GPa": {"HSE06": 38, "DD-r²SCAN": 38, "r²SCAN": 32}}], "agreement_of_the_methods": "Each of the defect's volumes and slopes has 3 methods. Of the 7 that aren't close to zero, they differ on the sign of 1 (the biaxial slope for the charge +1 on (0 0 1)), and their range is a median 15% of the largest size. They agree on the order of the charges' volumes.", "series_in_HSE06": {"hydrostatic_pressure": {"volume_change_%": [-1.5, 0.0, 1.5], "pressure_GPa": [2.68, 0.0, -2.45], "band_gap_eV": [3.092, 3.032, 2.974], "charge_+1": {"change_in_formation_energy_meV": [193, 0, -187], "the_same_at_the_conduction_band_meV": [252, 0, -246], "mean_distance_from_Sn_to_its_4_nearest_O_Å": [2.019, 2.027, 2.035], "mean_distance_from_N_to_its_1_nearest_Ga_Å": [1.916, 1.924, 1.932]}, "charge_0": {"change_in_formation_energy_meV": [154, 0, -149], "mean_distance_from_Sn_to_its_4_nearest_O_Å": [2.006, 2.014, 2.022], "mean_distance_from_N_to_its_1_nearest_Ga_Å": [1.874, 1.88, 1.888]}, "(+1/0)_between_different_centres_above_the_valence_band_eV": [1.304, 1.343, 1.381]}, "biaxial_strain_on_(0 0 1)": {"strain_%": [-2.0, -1.0, 0.0, 1.0, 2.0], "stress_GPa": [-5.47, -2.64, 0.0, 2.47, 4.77], "volume_change_per_unit_strain": 0.71, "band_gap_eV": [3.303, 3.166, 3.032, 2.904, 2.783], "rise_of_the_valence_top_beyond_its_mean_slope_meV": [0, 0, 0, -1, -5], "charge_+1": {"change_in_formation_energy_meV": [-2, -9, 0, 24, 56], "the_same_at_the_conduction_band_meV": [268, 124, 0, -105, -194], "mean_distance_from_Sn_to_its_4_nearest_O_Å": [2.031, 2.029, 2.027, 2.026, 2.024], "mean_distance_from_N_to_its_1_nearest_Ga_Å": [1.9, 1.912, 1.924, 1.936, 1.949]}, "charge_0": {"change_in_formation_energy_meV": [102, 41, 0, -24, -34], "mean_distance_from_Sn_to_its_4_nearest_O_Å": [2.007, 2.01, 2.014, 2.019, 2.024], "mean_distance_from_N_to_its_1_nearest_Ga_Å": [1.866, 1.873, 1.88, 1.889, 1.898]}, "(+1/0)_between_different_centres_above_the_valence_band_eV": [1.447, 1.394, 1.343, 1.295, 1.253]}, "uniaxial_stress_along_[1 0 0]": {"strain_%": [-1.0, 0.0, 1.0], "stress_GPa": [-1.73, 0.0, 1.7], "volume_change_per_unit_strain": 0.24, "band_gap_eV": [3.063, 3.032, 3.002], "charge_+1": {"change_in_formation_energy_meV": [1, 0, 0.0], "the_same_at_the_conduction_band_meV": [32, 0, -30], "mean_distance_from_Sn_to_its_4_nearest_O_Å": [2.028, 2.027, 2.027], "mean_distance_from_N_to_its_1_nearest_Ga_Å": [1.92, 1.924, 1.927]}, "charge_0": {"change_in_formation_energy_meV": [5, 0, -3], "mean_distance_from_Sn_to_its_4_nearest_O_Å": [2.013, 2.014, 2.015], "mean_distance_from_N_to_its_1_nearest_Ga_Å": [1.878, 1.88, 1.883]}, "(+1/0)_between_different_centres_above_the_valence_band_eV": [1.346, 1.343, 1.34]}}, "run_times": ["HSE06 relaxation and search for lower states of the perfect supercell, in the DFT code (168 atoms): 39 s on one H100.", "HSE06 relaxation and search for lower states, in the DFT code, 2 runs (168 atoms): 35 to 36 s each on one H200.", "HSE06 relaxations and searches for lower states under strain of the perfect supercell, in the DFT code, 3 runs (168 atoms): 62 to 110 s each on one H200.", "HSE06 relaxations and searches for lower states under strain, in the DFT code, 2 runs (168 atoms): 208 to 284 s each on one H200.", "DD-r²SCAN relaxation and search for lower states of the perfect supercell, in the DFT code (168 atoms): 48 s on one H200.", "DD-r²SCAN relaxation and search for lower states, in the DFT code, 2 runs (168 atoms): 42 to 46 s each on one H200.", "r²SCAN relaxation and search for lower states of the perfect supercell, in the DFT code (168 atoms): 88 s on 16 vCPUs (AMD EPYC).", "r²SCAN relaxation and search for lower states, in the DFT code, 2 runs (168 atoms): 152 to 240 s each on 16 vCPUs (AMD EPYC, Intel Xeon)."]}